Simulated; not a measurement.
{"material": "P6₃/mmc WSe₂(0001) on R-3m KLaS₂(0001)", "family": "junctions of semiconductors and insulators", "design": {"substrate": "KLaS2", "film": "WSe2", "fit": 1}, "method": "One abrupt interface between two stoichiometric slabs in vacuum, at 0 K, with the film strained to the substrate. Indices are on the axes of each space group's standard setting. Each crystal was relaxed beforehand in r²SCAN+rVV10 in VASP. The learned potential PET-MAD ranked its faces and endings, and with D3 chose the arrangement, and but for magnetic metals and some other magnets set the film's thinning and inner displacements and each slab's far face, which DFT holds as they are. r²SCAN+rVV10 in our DFT code (PAW, 480 eV, dipole correction) relaxed up to 6 Å on each side of the interface, and the same atoms of each slab alone, for up to three pairs of endings. The values are those of the pair with the highest work of separation less the cost of its two cuts, which is the potential's less what the bare slabs gain in DFT. Band edges are those of the unstrained bulk crystals in HSE06, plus any spin–orbit shift from r²SCAN in VASP, lined up by the atoms' potentials in each slab's middle, and followed to the interface along any field there.", "check_against_measurements": {"summary": "The valence offsets were compared with published measurements on 103 pairs, whatever face was measured, and the conduction offsets on 40, many of them derived from measured gaps. They were 0.91 and 0.93 eV off (root mean square). Half of the valence offsets were within 0.38 eV, but 19 missed by over 1 eV, and the worst by 3.9 eV. Sorted afterwards, those with a face that is said to be made neutral by a partly filled plane, or with a warning of a field, did no better than predicting no change, and those with a gap of over 6 eV were about 1.2 eV off. The work and the dipole are unchecked. About a fifth of the library was added after this comparison: most of its magnets, ordered alloys and semimetals, every crystal of over 24 atoms, and those with Pr, Nd or a noble gas.", "properties": {"valence offset": {"bar": "missed, with a mean error in a change of 0.92 eV, against a bar of 0.35 and 1.76 for predicting no change", "least_change_taken_as_resolved": "0.95 eV"}, "conduction offset": {"bar": "missed, with a mean error in a change of 0.70 eV, against a bar of 0.35 and 1.42 for predicting no change", "least_change_taken_as_resolved": "0.95 eV"}}}, "known_limit": "Our DFT code often warns that a k-mesh, which is shifted off Γ, lacks the crystal's symmetry. For 107 bulk crystals with that warning, the HSE06 gaps were within 0.1 eV of VASP's. Its effect on the slabs is untested.", "warnings": ["Nothing tests how far the two crystals would react in time, or whether this interface could be grown. Other faces, endings or oxygen contents can give very different values."], "caution": "Some of these results are doubtful; see the notes after them.", "substrate": {"formula": "KLaS2", "space_group": "R-3m", "lattice_lengths_A": [4.272, 4.272, 21.785], "face": "(0001)", "cells_in_the_ending": 2, "outer_planes_before_relaxing": "K, S₂ at 2.1 Å", "on_the_relaxed_bare_face": "each element's outermost atom lies at a depth of 0.0 Å for K, 1.7 Å for S and 3.2 Å for La", "hse06_gap_eV": 3.45, "r2scan_rvv10_gap_without_spin_orbit_coupling_eV": 2.95, "spin_orbit_coupling_included": true, "bare_ionisation_energy_eV": 3.09, "bare_electron_affinity_eV": -0.36}, "film": {"formula": "WSe2", "space_group": "P6_3/mmc", "lattice_lengths_A": [3.299, 3.299, 13.083], "face": "(0001)", "cells_in_the_ending": 1, "outer_planes_before_relaxing": "Se, W at 1.7 Å", "on_the_relaxed_bare_face": "each element's outermost atom lies at a depth of 0.0 Å for Se and 1.7 Å for W", "note": "The lattice lengths are the unstrained crystal's, and the bare levels the strained film's.", "hse06_gap_eV": 1.42, "r2scan_rvv10_gap_without_spin_orbit_coupling_eV": 1.12, "spin_orbit_coupling_included": true, "bare_ionisation_energy_eV": 5.01, "bare_electron_affinity_eV": 3.59}, "fit": "7 cells of WSe₂(0001) on 4 of KLaS₂(0001), with [41-50] along [1-210], in 63.2 Å² and 132 atoms; the film is strained by −2.1% and −2.1% in the plane and +1.4% along its normal", "values": {"valence_offset_eV": -0.67, "conduction_offset_eV": -2.7, "work_of_separation_J_per_m2": 0.21, "shortest_distance_across_A": 3.26, "interface_dipole_eV": 1.25, "alignment": "staggered (type II), with the lower conduction edge in WSe₂ and the higher valence edge in KLaS₂"}, "standard_errors": {}, "definitions": {"valence_offset_eV": "The film's valence edge less the substrate's.", "conduction_offset_eV": "The film's conduction edge less the substrate's.", "work_of_separation_J_per_m2": "The energy to part the interface into two relaxed slabs, with the film still strained.", "shortest_distance_across_A": "The shortest distance between an atom of the substrate and one of the film.", "interface_dipole_eV": "How far joining raises the film's levels against the substrate's, from where a common vacuum level puts them."}, "search": ["the learned potential PET-MAD, with D3's dispersion, relaxed 32 placings, and has a work of separation of 0.45 J/m² for this one", "KLaS₂(0001) is made neutral by a partly filled outer plane, and ends, before relaxing and in 2 cells of its face, in K, S₂ at 2.1 Å", "WSe₂ ends, before relaxing and in one cell of its face, in Se, W at 1.7 Å"], "other_endings": [], "bonding": "shortest distance across 3.26 Å (Se–K, the film's atom first); contacts within 1.17 times their covalent radii and 0.7 Å of both atoms' shortest: Se–K 9.5 per nm² at 3.26–3.61 Å", "structure": {"cell_A": [[-8.544, 0.0, 0.0], [4.272, -7.399, 0.0], [0.0, 0.0, 60.48]], "symbols": "K S S La La S S K K S S La La S S K K S S La La S S K K S S La La S S K K S S La La S S K K S S La La S S K Se W Se Se W Se Se W Se Se W Se Se W Se Se W Se Se W Se Se W Se Se W Se Se W Se Se W Se Se W Se Se W Se Se W Se Se W Se Se W Se Se W Se Se W Se Se W Se Se W Se Se W Se Se W Se Se W Se Se W Se Se W Se Se W Se Se W Se Se W Se", "substrate_atoms": 48, "positions_from_the_learned_potential_A": [[-2.17, -3.72, 6.58], [-4.25, -4.92, 8.39], [-2.17, -1.25, 8.31], [0.02, -2.46, 9.84], [-4.29, -2.48, 9.94], [-2.11, -3.68, 11.43], [-0.03, -0.02, 11.43], [-2.14, -1.23, 13.48], [-4.27, -4.93, 13.48], [-4.27, -2.47, 15.58], [0.0, -2.47, 15.58], [0.0, -0.0, 17.11], [-2.14, -3.7, 17.11], [-2.14, -1.23, 18.65], [-4.27, -4.93, 18.65], [0.0, -2.47, 20.75], [-4.27, -2.47, 20.75], [-2.17, -3.71, 22.75], [-4.25, -7.38, 22.76], [-4.3, -4.94, 24.39], [-2.12, -1.22, 24.28], [-0.02, -2.48, 25.74], [-4.24, -2.45, 25.86], [-2.01, -3.67, 27.67], [-4.31, -0.02, 6.58], [-6.38, -1.22, 8.39], [-0.04, -4.95, 8.31], [2.15, -6.16, 9.84], [-2.16, -6.18, 9.94], [0.03, -7.38, 11.43], [2.11, -3.72, 11.43], [0.0, -4.93, 13.48], [-6.41, -1.23, 13.48], [-2.14, -6.17, 15.58], [2.14, -6.17, 15.58], [2.14, -3.7, 17.11], [-4.27, -0.0, 17.11], [0.0, -4.93, 18.65], [-6.41, -1.23, 18.65], [2.14, -6.17, 20.75], [-2.14, -6.17, 20.75], [-4.29, -0.01, 22.74], [-6.38, -3.69, 22.76], [-6.43, -1.25, 24.37], [0.01, -4.93, 24.26], [2.1, -6.19, 25.79], [-2.11, -6.14, 25.83], [-0.02, -7.37, 27.67], [-1.04, -0.56, 53.9], [-2.87, -0.21, 52.21], [-1.04, -0.56, 50.52], [-2.87, -0.21, 47.2], [-1.04, -0.56, 45.51], [-2.87, -0.21, 43.82], [-1.04, -0.55, 40.57], [-2.87, -0.2, 38.88], [-1.04, -0.55, 37.18], [-2.85, -0.2, 33.85], [-1.01, -0.55, 32.17], [-2.84, -0.2, 30.51], [-2.26, -6.9, 53.9], [-4.09, -6.55, 52.21], [-2.26, -6.91, 50.52], [-4.09, -6.55, 47.2], [-2.26, -6.9, 45.51], [-4.09, -6.55, 43.82], [-2.26, -6.9, 40.57], [-4.09, -6.54, 38.88], [-2.26, -6.9, 37.18], [-4.08, -6.54, 33.86], [-2.26, -6.9, 32.16], [-4.08, -6.54, 30.46], [-4.7, -4.79, 53.9], [2.01, -4.44, 52.21], [-4.7, -4.79, 50.52], [2.01, -4.44, 47.2], [-4.7, -4.79, 45.51], [2.01, -4.44, 43.82], [-4.7, -4.78, 40.57], [2.01, -4.43, 38.88], [-4.7, -4.78, 37.18], [2.02, -4.43, 33.86], [-4.7, -4.79, 32.17], [2.03, -4.44, 30.46], [0.8, -5.85, 53.9], [-1.04, -5.5, 52.21], [0.79, -5.85, 50.52], [-1.04, -5.49, 47.2], [0.79, -5.85, 45.51], [-1.04, -5.5, 43.82], [0.79, -5.84, 40.57], [-1.04, -5.49, 38.88], [0.79, -5.84, 37.18], [-1.03, -5.49, 33.85], [0.81, -5.83, 32.17], [-1.03, -5.49, 30.49], [-1.65, -3.73, 53.9], [-3.48, -3.38, 52.21], [-1.65, -3.73, 50.52], [-3.48, -3.38, 47.2], [-1.65, -3.73, 45.51], [-3.48, -3.38, 43.82], [-1.65, -3.72, 40.57], [-3.48, -3.37, 38.88], [-1.65, -3.72, 37.18], [-3.47, -3.38, 33.85], [-1.64, -3.72, 32.17], [-3.48, -3.37, 30.51], [-4.09, -1.62, 53.9], [-5.92, -1.27, 52.21], [-4.09, -1.62, 50.52], [-5.92, -1.27, 47.2], [-4.09, -1.62, 45.51], [-5.92, -1.27, 43.82], [-4.09, -1.61, 40.57], [-5.92, -1.26, 38.88], [-4.09, -1.61, 37.18], [-5.92, -1.26, 33.86], [-4.09, -1.6, 32.17], [-5.91, -1.26, 30.48], [1.41, -2.67, 53.9], [-0.43, -2.32, 52.21], [1.4, -2.68, 50.52], [-0.43, -2.32, 47.2], [1.4, -2.68, 45.51], [-0.43, -2.32, 43.82], [1.4, -2.67, 40.57], [-0.43, -2.31, 38.88], [1.4, -2.67, 37.18], [-0.41, -2.32, 33.85], [1.42, -2.68, 32.16], [-0.41, -2.32, 30.48]], "relaxed_positions_A": [[-2.17, -3.72, 6.58], [-4.25, -4.92, 8.39], [-2.17, -1.25, 8.31], [0.02, -2.46, 9.84], [-4.29, -2.48, 9.94], [-2.11, -3.68, 11.43], [-0.03, -0.02, 11.43], [-2.14, -1.23, 13.48], [-4.27, -4.93, 13.48], [-4.27, -2.47, 15.58], [0.0, -2.47, 15.58], [0.0, 0.0, 17.11], [-2.14, -3.7, 17.11], [-2.14, -1.23, 18.65], [-4.27, -4.93, 18.65], [0.0, -2.47, 20.75], [-4.27, -2.47, 20.75], [-2.17, -3.71, 22.81], [-4.24, -7.38, 22.82], [-4.3, -4.95, 24.41], [-2.12, -1.22, 24.31], [-0.01, -2.48, 25.82], [-4.23, -2.46, 25.91], [-2.03, -3.68, 27.63], [-4.31, -0.02, 6.58], [-6.38, -1.22, 8.39], [-0.04, -4.95, 8.31], [2.15, -6.16, 9.84], [-2.16, -6.18, 9.94], [0.03, -7.38, 11.43], [2.11, -3.72, 11.43], [0.0, -4.93, 13.48], [-6.41, -1.23, 13.48], [-2.14, -6.17, 15.58], [2.14, -6.17, 15.58], [2.14, -3.7, 17.11], [-4.27, 0.0, 17.11], [0.0, -4.93, 18.65], [-6.41, -1.23, 18.65], [2.14, -6.17, 20.75], [-2.14, -6.17, 20.75], [-4.29, -0.02, 22.8], [-6.38, -3.69, 22.81], [-6.42, -1.25, 24.39], [0.02, -4.92, 24.29], [2.09, -6.18, 25.85], [-2.11, -6.14, 25.89], [-0.02, -7.38, 27.62], [-1.03, -0.56, 53.87], [-2.86, -0.21, 52.18], [-1.03, -0.56, 50.49], [-2.86, -0.21, 47.17], [-1.03, -0.56, 45.48], [-2.86, -0.21, 43.79], [-1.03, -0.55, 40.54], [-2.86, -0.2, 38.84], [-1.03, -0.55, 37.15], [-2.86, -0.2, 33.9], [-1.03, -0.55, 32.21], [-2.85, -0.2, 30.53], [-2.25, -6.9, 53.87], [-4.08, -6.55, 52.18], [-2.25, -6.9, 50.49], [-4.08, -6.55, 47.17], [-2.25, -6.9, 45.48], [-4.08, -6.55, 43.79], [-2.25, -6.89, 40.54], [-4.08, -6.54, 38.84], [-2.25, -6.89, 37.15], [-4.09, -6.54, 33.9], [-2.27, -6.89, 32.2], [-4.09, -6.54, 30.5], [-4.69, -4.79, 53.87], [2.02, -4.43, 52.18], [-4.69, -4.79, 50.49], [2.02, -4.43, 47.17], [-4.69, -4.79, 45.48], [2.02, -4.43, 43.79], [-4.69, -4.78, 40.54], [2.02, -4.43, 38.84], [-4.69, -4.78, 37.15], [2.01, -4.43, 33.9], [-4.71, -4.79, 32.21], [2.01, -4.43, 30.5], [0.8, -5.84, 53.87], [-1.03, -5.49, 52.18], [0.8, -5.84, 50.49], [-1.03, -5.49, 47.17], [0.8, -5.84, 45.48], [-1.03, -5.49, 43.79], [0.8, -5.83, 40.54], [-1.03, -5.48, 38.84], [0.8, -5.84, 37.15], [-1.04, -5.48, 33.89], [0.8, -5.83, 32.21], [-1.04, -5.49, 30.52], [-1.64, -3.73, 53.87], [-3.47, -3.38, 52.18], [-1.64, -3.73, 50.49], [-3.47, -3.38, 47.17], [-1.64, -3.73, 45.48], [-3.47, -3.38, 43.79], [-1.64, -3.72, 40.54], [-3.47, -3.37, 38.84], [-1.64, -3.72, 37.15], [-3.48, -3.37, 33.9], [-1.65, -3.72, 32.21], [-3.49, -3.37, 30.53], [-4.08, -1.61, 53.87], [-5.91, -1.26, 52.18], [-4.08, -1.62, 50.49], [-5.91, -1.26, 47.17], [-4.08, -1.62, 45.48], [-5.91, -1.26, 43.79], [-4.08, -1.61, 40.54], [-5.91, -1.25, 38.84], [-4.08, -1.61, 37.15], [-5.93, -1.26, 33.9], [-4.1, -1.6, 32.21], [-5.92, -1.26, 30.51], [1.41, -2.67, 53.87], [-0.42, -2.32, 52.18], [1.41, -2.67, 50.49], [-0.42, -2.32, 47.17], [1.41, -2.67, 45.48], [-0.42, -2.32, 43.79], [1.41, -2.66, 40.54], [-0.42, -2.31, 38.84], [1.41, -2.66, 37.15], [-0.42, -2.32, 33.9], [1.4, -2.67, 32.2], [-0.42, -2.31, 30.51]], "largest_force_eV_per_A": 0.018}, "notes_on_the_results": {"warnings": ["KLaS₂'s bare levels, and so the dipole, are those of its partly filled plane, and may be far from a real surface's. So may the line-up, where the crystals hardly bond."]}, "run_times": ["structure search with the learned potential PET-MAD and D3 (132 atoms): 153 s on 16 vCPUs (AMD EPYC).", "r²SCAN+rVV10 potentials and edges of a bulk crystal in our DFT code, 2 runs (4 to 6 atoms): 6 to 7 s each on 16 vCPUs (AMD EPYC).", "HSE06 band edges of a bulk crystal in our DFT code, 2 runs (4 to 6 atoms): 8 to 15 s each on 16 vCPUs (AMD EPYC).", "r²SCAN+rVV10 relaxation of a slab in our DFT code, 3 runs (48 to 132 atoms): 38 to 1,023 s each on 16 vCPUs (AMD EPYC, Intel Xeon).", "r²SCAN+rVV10 single point of a slab in our DFT code, 3 runs (48 to 132 atoms): 32 to 856 s each on 16 vCPUs (AMD EPYC, Intel Xeon)."]}